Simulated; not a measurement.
{"formula": "V2Pt", "space_group": "Fmmm", "property": "plasma frequency and Fermi velocity", "method": {"name": "r²SCAN", "program": "The DFT code and BoltzTraP2 26.3.1", "known_error": "In our tests on 28 metals, its plasma frequencies missed the measured ones by 13% in the median and were mostly too high, most of all in the magnets Fe and FeSn, at 1.7 and 2.6 times the measured."}, "notes": ["BoltzTraP2 interpolated the bands from 399 irreducible k-points. The sums over the Fermi surface are at 300 K, without spin–orbit coupling. The plasma frequency is Drude's, unscreened. All electrons are taken to have one mean free path λ, which isn't calculated. Correlations that make electrons heavier are left out.", "These are the figures of the magnetic order that is given, and can change much with that order."], "caution": "The crystal's structure or ground state is in some doubt; see the notes after the results.", "values": {"plasma_frequency_eV": 4.06, "rms_fermi_velocity_1e5_m_per_s": 2.95, "resistivity_times_mean_free_path_1e-16_ohm_m2": 9.51, "lowest_plasma_frequency_eV": 3.55, "highest_plasma_frequency_eV": 4.49, "resistivity_times_mean_free_path_along_best_axis_1e-16_ohm_m2": 7.48, "resistivity_times_mean_free_path_along_worst_axis_1e-16_ohm_m2": 14.1}, "structure": {"cell": {"a": 3.696, "b": 3.829, "c": 11.926}, "sites": [["V", "8i", 0, 0, 0.3349], ["Pt", "4a", 0, 0, 0]], "relaxed_in": "r²SCAN", "starting_structure": "a guess, made by putting other elements into a structure that a learned potential had relaxed, and scaling its cell"}, "ground_state": {"method": "r²SCAN", "program": "dft", "energy_above_hull_meV_per_atom": 169, "magnetic_order": "antiferromagnetic", "kind_of_order_is_decided_in_this_method": false}, "notes_on_the_results": {"notes": ["The plasma frequency is 4.49 eV along a, 4.10 along b and 3.55 along c, with a root mean square of 4.06. On their own k-mesh, these sums have 1.02 states per eV and atom at the Fermi level.", "The resistivity times λ is 7.48 × 10⁻¹⁶ Ω m² along a, 9.00 along b and 14.1 along c, with a harmonic mean of 9.51.", "The remaining notes are on the crystal's structure and ground state.", "The crystal's relaxation moved far from the starting structure.", "Another structure of this formula, one built by analogy with a form of Nb₂Pt, in space group P4_2/mnm, lies 67 meV per atom below the crystal.", "The magnetic order is undecided, since the lowest states are too close to rank with confidence. DFT often gives a metal weak moments that the real one lacks, so this one's may not be real."]}, "run_times": {"this_property": ["r²SCAN single point with band energies, 3 runs (6 atoms, 2,700 k-points, spin-polarised): from 23 s (bands at 156 k-points) to 29 s (bands at 399 k-points) on 16 vCPUs (AMD EPYC), summing to 78 s.", "BoltzTraP2, band interpolation and Boltzmann transport, 2 runs (6 atoms, 10 bands): 8 s (156 irreducible k-points) and 10 s (399 irreducible k-points) on 4 vCPUs (AMD EPYC).", "Together these used 22 vCPU-minutes."]}}